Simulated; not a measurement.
{"subject": "Segregation of Sn to the Σ3 (112)[1-10] symmetric tilt boundary of Mo (bcc)", "series": ["Guests at the Σ3 (112)[1-10] symmetric tilt boundary of Mo (bcc), in which the guest changes", "Sn at the grain boundaries of Mo (bcc), in which the boundary changes", "Sn at the Σ3 (112)[1-10] symmetric tilt boundary of bcc metals, in which the host changes"], "method": "Plane-wave PAW r²SCAN, at a cutoff of 450 eV, with no spin–orbit coupling, zero-point energy or entropy. The periodic cell has 120 sites and one guest for every 0.73 nm² of the boundary, 8.9 Å from its images. Its size is fixed, and its second boundary, whose atoms are held, is 12.9 Å away. The learned potential PET-MAD proposed forms at the boundary from 18 starts. r²SCAN relaxed 3 of those forms, mostly the likeliest to be lowest. The perfect crystal, in a cell of 128 sites, was searched likewise. The starts had the guest both on sites and in holes, and an atom that it replaces goes to the perfect crystal. A guest beside a vacancy wasn't tried, and a large one may lie lower there. Relaxations ran to 0.015 eV/Å, looser than the program's default, on 6 k-points with a Gaussian smearing of 0.25 eV. Each energy is a single point on 30 k-points, at a smearing of 0.15 eV, with a search for lower electronic states, extrapolated to no smearing. In those the program solves a few k-points and interpolates to the rest, which isn't its default, and the search's trials take a coarser mesh. The other cells' meshes are about as dense. The other methods are such single points on r²SCAN's lowest structures, scaled to their own volume of Mo: PBEsol (300 eV, lengths × 0.9932) and RPBE (300 eV, lengths × 1.008). Neighbours are an element's atoms up to 1.25 times as far as its nearest. A segregation energy is a form's energy less that of the guest's lowest form in the perfect crystal, so a negative one means that the boundary binds it. Whether the guest would dissolve or precipitate isn't tested.", "known_errors": "In our tests on 14 cases in metals, twice the area moved the lowest segregation energy by 0.04 eV on average (6% of the mean size, and at most 0.20 eV), and the change in the work of separation by 0.05 eV on average (5% of the mean size, and at most 0.39 eV). Harder searches on other potentials found a form over 0.05 eV lower, in the bulk or at the boundary, in none of 40 random cases, and on the faces in 1 of 40.", "lab_check": "This sort missed its lab check, of segregation energies in metals. Differences between guests' enthalpies in one metal were off by 0.43 eV, or 139% of their measured size. The median of three of our higher-energy boundaries stood for a polycrystal. Ours is the lowest site's energy at 0 K, while a measurement is made hot, and averages over many sites.", "clean_boundary": {"method": "r²SCAN", "crystal": "bcc", "sigma": 3, "disorientation_deg": 60.0, "energy_J_m2": 0.627, "excess_volume_A": 0.07, "work_of_separation_J_m2": 5.64, "roomiest_hole_radius_A": 1.95, "roomiest_hole_radius_in_the_bulk_A": 1.76, "repeat_in_coincidence_cells": 1, "found_by": "A search of 3,682 trials on interatomic potentials, ranked by the learned PET-MAD, varied the grains' slide, the boundary's number of atoms and its repeat, at the crystal's composition. r²SCAN relaxed the lowest candidates, and this is the lowest of those that ended soundly, or the simplest that ties with it."}, "in_the_perfect_crystal": [{"form": "in place of Mo", "r²SCAN": {"site_without_the_guest": {"neighbours": "14 Mo at a mean 2.91 Å", "Voronoi_volume_A3": 15.6}, "guest_to_neighbours_A": {"Mo": [2.8, 2.8, 2.8, 2.8, 2.8, 2.8, 2.8, 2.8, 3.14, 3.14, 3.14, 3.14, 3.14, 3.14]}, "guest_Voronoi_volume_A3": 16.5, "largest_move_of_the_host_A": 0.07, "guest_Bader_charge_e": -0.22}}], "at_the_boundary": [{"form": "in place of Mo, on the plane (the roomiest site)", "such_places_per_nm2": 8.22, "r²SCAN": {"site_without_the_guest": {"neighbours": "14 Mo at a mean 2.94 Å", "Voronoi_volume_A3": 16.2}, "guest_to_neighbours_A": {"Mo": [2.8, 2.8, 2.81, 2.84, 2.84, 2.84, 2.84, 2.85, 3.13, 3.13, 3.13, 3.13, 3.23, 3.24]}, "guest_Voronoi_volume_A3": 17.0, "largest_move_of_the_host_A": 0.14, "guest_Bader_charge_e": -0.24, "segregation_energy_eV": -0.26}}, {"form": "in place of Mo, 1.4 Å from the plane", "such_places_per_nm2": 16.45, "r²SCAN": {"site_without_the_guest": {"neighbours": "13 Mo at a mean 2.89 Å", "Voronoi_volume_A3": 15.9}, "guest_to_neighbours_A": {"Mo": [2.74, 2.78, 2.78, 2.8, 2.8, 2.84, 2.85, 2.85, 3.11, 3.12, 3.12, 3.15, 3.15]}, "guest_Voronoi_volume_A3": 16.8, "largest_move_of_the_host_A": 0.14, "guest_Bader_charge_e": -0.25, "segregation_energy_eV": -0.24}}, {"form": "in place of Mo, 2.6 Å from the plane (the tightest site)", "such_places_per_nm2": 16.45, "r²SCAN": {"site_without_the_guest": {"neighbours": "14 Mo at a mean 2.91 Å", "Voronoi_volume_A3": 15.6}, "guest_to_neighbours_A": {"Mo": [2.79, 2.79, 2.8, 2.8, 2.82, 2.82, 2.82, 2.82, 3.11, 3.11, 3.13, 3.13, 3.16, 3.17]}, "guest_Voronoi_volume_A3": 16.6, "largest_move_of_the_host_A": 0.1, "guest_Bader_charge_e": -0.23, "segregation_energy_eV": 0.0}}], "lowest_form": {"segregation_energy_eV": {"r²SCAN": -0.26, "PBEsol": -0.24, "RPBE": -0.25}, "agreement": "The methods agree on the sign. In r²SCAN, PBEsol and RPBE the boundary binds the guest. They span 0.02 eV, or 8% of the largest."}, "cohesion": {"method": "The cell is parted at the weakest cut that was found for the clean boundary (others may be as weak) by 13 Å of vacuum, with a dipole correction, and relaxed. The change in the work of separation is the guest's energy on the faces less that in its lowest form at the boundary (Rice and Wang's measure), so a positive one strengthens it and a negative one embrittles it. This is ideal brittle parting, with no plasticity, and it matters only as far as the guest gathers there. r²SCAN relaxed 2 of the potential's forms on the faces.", "lab_check": "This sort passed its lab check, of the sign of a guest's effect on cohesion in metals. Most of those measurements are loose, and the size of the change is unchecked.", "with_the_guest_in_its_lowest_form_on_or_just_under_either_face": {"form": "in place of Mo, 0.4 Å beyond the outermost plane of a face", "r²SCAN": {"site_without_the_guest": {"neighbours": "8 Mo at a mean 2.80 Å"}, "guest_off_that_site_A": 0.43, "guest_to_neighbours_A": {"Mo": [2.82, 2.87, 2.93, 2.93, 2.94, 3.14, 3.15, 3.39]}, "largest_move_of_the_host_A": 0.13, "guest_Bader_charge_e": -0.3, "change_in_work_function_eV": 0.07, "segregation_energy_eV": -2.6}, "change_in_work_of_separation_eV_per_guest": {"r²SCAN": -2.34, "PBEsol": -2.31, "RPBE": -2.25}, "at_this_coverage": {"r²SCAN": {"J_m2": -0.51, "percent_of_the_clean_work": -9.1}}, "agreement": "The methods agree on the sign. In r²SCAN, PBEsol and RPBE it lowers the work of separation of the boundary. They span 0.09 eV, or 4% of the largest."}, "with_the_guest_left_where_that_cut_finds_it": "the same form"}, "structure": {"about": "The lowest form at the boundary, relaxed in r²SCAN, in Å, from the guest outwards. The boundary is normal to z.", "cell": [[8.912, 0.0, 0.0], [4.456, 8.186, 0.0], [0.0, 0.0, 25.87]], "atoms": "Sn 0.00 0.00 0.00; Mo 0.00 -2.80 0.00; Mo 0.00 -0.84 -2.67; Mo 0.00 -0.85 2.67; Mo -2.26 1.00 1.39; Mo 2.26 1.01 1.39; Mo -2.26 1.02 -1.39; Mo 2.26 1.02 -1.39; Mo 0.00 2.85 0.00; Mo 2.22 -1.74 -1.35; Mo -2.22 -1.74 -1.36; Mo 2.22 -1.75 1.35; Mo -2.22 -1.75 1.36; Mo 0.00 1.88 2.63; Mo 0.00 1.89 -2.63; Mo 0.00 -3.58 -2.62; Mo 0.00 -3.58 2.62; Mo 4.46 0.06 0.00; Mo -2.23 0.09 -3.92; Mo -2.24 0.08 3.92; Mo 2.24 0.09 -3.92; Mo 2.24 0.08 3.92; Mo 2.22 3.71 1.36; Mo -2.22 3.72 1.36; Mo -2.22 3.73 -1.37; Mo 2.22 3.73 -1.37; Mo -4.45 -2.65 0.00; Mo -2.23 -2.64 -3.90; Mo 2.23 -2.64 -3.90; Mo -2.23 -2.65 3.90; Mo 2.23 -2.65 3.90; Mo -4.45 -0.84 -2.62; Mo -4.46 -0.85 2.62; Mo 4.45 2.78 0.00; Mo 0.00 0.99 5.20; Mo 0.00 1.00 -5.20; Mo -2.22 2.82 3.92; Mo 2.22 2.82 3.92; Mo -2.22 2.82 -3.92; Mo 2.22 2.83 -3.92; Mo 0.00 -1.74 -5.20; Mo 0.00 -1.74 5.20; Mo 4.46 1.89 2.62; Mo 4.46 1.90 -2.62; Mo -4.45 -3.55 -2.62; Mo -4.45 -3.55 2.62; Mo 0.00 3.71 5.17; Mo 0.00 3.72 -5.18; Mo -2.22 -0.83 6.47; Mo -2.22 -0.83 -6.48; Mo 2.23 -0.83 -6.48; Mo 2.23 -0.83 6.47; Mo 4.46 0.99 5.18; Mo 4.46 1.00 -5.18; Mo -4.45 -1.74 -5.19; Mo -4.45 -1.74 5.19; Mo -2.22 1.90 6.48; Mo -2.22 1.90 -6.48; Mo 2.23 1.90 6.48; Mo 2.23 1.90 -6.48; Mo -2.22 -3.55 -6.48; Mo -2.22 -3.56 6.48; Mo 2.23 -3.55 -6.48; Mo 2.23 -3.56 6.48; Mo 0.00 0.07 7.76; Mo 0.00 0.08 -7.77; Mo 4.46 3.71 5.18; Mo 4.46 3.72 -5.18; Mo 0.00 -2.65 -7.77; Mo 0.00 -2.66 7.77; Mo 0.00 2.81 7.76; Mo 0.00 2.81 -7.76; Mo 4.46 0.08 -7.76; Mo 4.46 0.08 7.76; Mo -4.45 -2.65 7.76; Mo -4.45 -2.65 -7.76; Mo -2.22 0.98 9.04; Mo -2.22 0.98 -9.04; Mo 2.23 0.98 9.04; Mo 2.23 0.98 -9.04; Mo 4.46 2.80 7.76; Mo 4.46 2.81 -7.76; Mo -2.22 -1.75 9.04; Mo -2.22 -1.74 -9.05; Mo 2.23 -1.75 9.04; Mo 2.23 -1.74 -9.04; Mo -2.22 3.71 9.04; Mo 2.23 3.71 9.04; Mo -2.22 3.71 -9.04; Mo 2.23 3.71 -9.04; Mo 0.01 -0.82 10.33; Mo 0.01 -0.82 -10.33; Mo 0.01 1.91 10.33; Mo 0.01 1.91 -10.33; Mo 0.01 -3.55 10.33; Mo 0.01 -3.55 -10.33; Mo -4.45 -0.82 10.33; Mo -4.45 -0.82 -10.33; Mo 4.46 1.91 10.33; Mo 4.46 1.91 -10.33; Mo -2.22 0.08 11.58; Mo -2.22 0.08 -11.58; Mo 2.24 0.08 11.58; Mo -4.45 -3.55 10.33; Mo 2.24 0.08 -11.58; Mo -4.45 -3.55 -10.33; Mo -2.22 -2.65 11.58; Mo -2.22 -2.65 -11.58; Mo 2.24 -2.65 11.58; Mo 2.24 -2.65 -11.58; Mo -2.22 2.81 11.58; Mo -2.22 2.81 -11.58; Mo 2.24 2.81 11.58; Mo 2.24 2.81 -11.58; Mo 0.01 1.00 12.93; Mo 0.01 -1.72 12.93; Mo 0.01 3.73 12.93; Mo 4.46 1.00 12.93; Mo -4.45 -1.72 12.93; Mo 4.46 3.73 12.93"}, "run_times": ["relaxations with the learned potential PET-MAD, which propose the guest's sites, 3 runs (120 to 128 atoms): 64 to 279 s each on 16 vCPUs (AMD EPYC).", "r²SCAN relaxation, 9 runs (120 to 129 atoms): 177 to 552 s each on 8 vCPUs (AMD EPYC, Intel Xeon).", "r²SCAN single point, with a search for lower electronic states, in the DFT code, 2 runs (120 to 128 atoms): 340 to 486 s each on 16 vCPUs (AMD EPYC).", "r²SCAN single point, with a search for lower electronic states, in the DFT code (128 atoms): 39 s on one H100.", "PBEsol stresses of the perfect crystal, for its lattice, in the DFT code (1 atoms): 5 s on 16 vCPUs (AMD EPYC).", "PBEsol single point, with a search for lower electronic states, in the DFT code, 4 runs (120 to 128 atoms): 27 to 33 s each on one H200.", "PBEsol single point, with a search for lower electronic states, in the DFT code, 2 runs (120 to 128 atoms): 144 to 208 s each on 16 vCPUs (AMD EPYC).", "RPBE stresses of the perfect crystal, for its lattice, in the DFT code (1 atoms): 4 s on 16 vCPUs (AMD EPYC).", "RPBE single point, with a search for lower electronic states, in the DFT code, 3 runs (120 to 128 atoms): 15 to 29 s each on one H200.", "RPBE single point, with a search for lower electronic states, in the DFT code, 2 runs (120 to 128 atoms): 100 to 302 s each on 16 vCPUs (AMD EPYC).", "r²SCAN single point, with a search for lower electronic states, in the DFT code, 5 runs (120 atoms): 38 to 70 s each on one H200.", "r²SCAN relaxation, in which at least one calculation stopped for want of memory, 4 runs: 344 to 1,081 s each on 8 vCPUs (AMD EPYC, Intel Xeon).", "r²SCAN relaxation (120 atoms): 177 s on 16 vCPUs (AMD EPYC).", "r²SCAN relaxation (120 atoms): 18 s on one H100.", "r²SCAN relaxation, 2 runs (120 to 121 atoms): 18 to 21 s each on one H200.", "RPBE single point, with a search for lower electronic states, in the DFT code (120 atoms): 26 s on one H100."]}